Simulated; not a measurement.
{"formula": "Fr2LuAgF6", "space_group": "Fm-3m", "property": "relaxed structure and formation energy", "method": {"name": "r²SCAN", "program": "dft", "known_error": "On oxides and halides in our tests, it missed measured formation enthalpies by 0.07 eV per atom and volumes by 1% on average."}, "notes": ["A learned potential took the relaxation's first steps, and DFT finished it. No distortion of lower symmetry was looked for, except any that an order of spins or orbitals brings, so the crystal may be unstable against one.", "The values with spin–orbit coupling rest on a further run, with no atom moved. All the others leave it out.", "The hull is built from a list of measured and predicted phases of these elements, in the same method. Most of those were relaxed by a learned potential and then loosely by DFT, which in a few left the potential's cell as it was.", "Our list of phases has no other structure of this formula, so none was compared.", "Nearly all the compounds of Fr from which the hull is built are copies of like elements' compounds, so a missing competing phase is likelier than usual.", "Francium has no stable isotope, so this crystal is radioactive.", "r²SCAN puts Cu's and Ag's filled d levels too high, so such a compound's gap is typically 1 to 2 eV too narrow, and can close."], "values": {"formation_energy_eV_per_atom": -3.173, "energy_above_hull_meV_per_atom": 0, "band_gap_eV": 3.7, "gap_is_direct": false, "least_direct_gap_eV": 3.95, "density_g_per_cm3": 7.12, "volume_Å3_per_atom": 19.67, "magnetic_order": "none", "formation_energy_with_spin_orbit_eV_per_atom": -3.17, "band_gap_with_spin_orbit_eV": 3.63, "least_direct_gap_with_spin_orbit_eV": 3.87, "dimensions_of_bonding": 3, "is_polar": false, "nearest_neighbours_Å": {"Lu–F": 2.13, "Ag–F": 2.48, "Fr–F": 3.27}, "neighbours": {"Fr": "12 F at 3.27 Å [FrF₁₂ cuboctahedron]", "Ag": "6 F at 2.48 Å [AgF₆ octahedron]", "Lu": "6 F at 2.13 Å [LuF₆ octahedron]", "F": "1 Lu at 2.13 Å, 1 Ag at 2.48 Å and 4 Fr at 3.27 Å"}, "shortest_distances_of_other_pairs_Å": {"Fr–Ag": 4.0, "Fr–Lu": 4.0}, "lowest_mixture_of_other_formulas": [{"formula": "Fr3LuF6", "space_group": "I4/m", "share_of_atoms": 0.562, "formation_energy_eV_per_atom": -3.493, "structure_is_by_analogy": true}, {"formula": "FrLu3F10", "space_group": "Cmce", "share_of_atoms": 0.204, "formation_energy_eV_per_atom": -4.191, "structure_is_by_analogy": true}, {"formula": "Ag5F4", "space_group": "C2/m", "share_of_atoms": 0.15, "formation_energy_eV_per_atom": -1.064, "structure_is_from": "our own calculations"}, {"formula": "FrAgF3", "space_group": "I4/mcm", "share_of_atoms": 0.083, "formation_energy_eV_per_atom": -2.044, "structure_is_by_analogy": true}], "energy_above_that_mixture_meV_per_atom": -22}, "structure": {"cell": {"a": 9.231}, "sites": [["Fr", "8c", 0.25, 0.25, 0.25], ["Ag", "4a", 0, 0, 0], ["Lu", "4b", 0.5, 0.5, 0.5], ["F", "24e", 0.2688, 0, 0]], "relaxed_in": "r²SCAN", "before_relaxation": {"source": "a guess, made by putting other elements into another crystal's structure, with its cell estimated from like compounds, by learned potentials and a fit to DFT's volumes", "space_group": "Fm-3m", "cell": {"a": 9.282}, "sites": [["Fr", "8c", 0.25, 0.25, 0.25], ["Ag", "4a", 0, 0, 0], ["Lu", "4b", 0.5, 0.5, 0.5], ["F", "24e", 0.2677, 0, 0]]}}, "notes_on_the_results": {"notes": ["Through its 6 F, Ag shares corners with 6 Lu. Through its 6 F, Lu shares corners with 6 Ag. That count leaves out Fr.", "The formation energy is relative to bcc Fr (a calculated form, as the solid has never been made), fcc Ag, hcp Lu (ferromagnetic in r²SCAN, unlike the real metal; the moments lower that metal by about 25 meV per Lu atom) and F₂ molecules.", "The relaxed crystal is itself among the listed phases, one built by analogy with a form of Cs₂AgYF₆.", "No moments survive from a start with parallel spins.", "The band gap is indirect, from L to Γ. The least direct gap lies at Γ."]}, "run_times": {"relaxation_and_ground_state": ["The learned potential PET-MAD, first guess at the structure, which DFT may not use (10 atoms): 11 s on 4 vCPUs (AMD EPYC).", "r²SCAN single point, 3 runs (10 atoms): from 6 s (3×3×3 k-mesh) to 25 s (4×4×4 k-mesh, spin-polarised) on 4 vCPUs (Intel Xeon), summing to 46 s.", "r²SCAN relaxation (10 atoms, 4×4×4 k-mesh, 4 steps): 31 s on 4 vCPUs (Intel Xeon).", "r²SCAN single point with band energies, 2 runs (10 atoms, 4×4×4 k-mesh): 11 s (bands at 32 k-points) and 13 s (bands at 12 k-points) on 4 vCPUs (Intel Xeon).", "r²SCAN+SOC single point with band energies (10 atoms, 3×3×3 k-mesh, bands at 7 k-points): 52 s on 4 vCPUs (Intel Xeon).", "Together these used 11 vCPU-minutes."]}}